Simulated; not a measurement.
{"series": "Paramagnetic pairs with a vacancy of B in cubic BN, at the charge +1", "what_changes": "its partner (a small v is a vacancy)", "about": "These values are gathered from the members' own records, and the series may have further members that aren't given here. A pair of members is compared in the methods that have both. The methods disagree on it if two put it in opposite orders, each by more than any stated margin, and it's otherwise too close to tell if one is within that margin. Signs are counted likewise. A percentage is null where the mean size is within the margin. Agreement between methods doesn't show that they're right.", "quantities": [{"quantity": "the principal hyperfine coupling of ¹¹B, for the shell and along the axis where it's largest in HSE06, in MHz", "methods_and_checks": ["These are calculated by DFT in VASP, in HSE06, a dielectric-dependent PBE0, r²SCAN and PBEsol, all at HSE06's static structure, with no spin–orbit coupling. Even in the hybrids, a small isotropic part can be off by tens of per cent or more for that reason, as each record's tests on radicals show. Each cell has one k-point. For the same spin density a coupling goes as 1/S. Against measured couplings, HSE06's median error in size was 7% for nuclei other than transition-metal guests' own, which passed our check, and 39% for those, which missed it: d³ and d⁵ ions were too small, and the d⁷ and d⁸ ions of Co, Ni and Cu too large."], "members": [{"member": "C_B, S = 3/2", "HSE06": -8.12, "DD-PBE0": -7.95, "r²SCAN": -9.12, "PBEsol": -6.21}, {"member": "H_i, S = 3/2", "note": "another state is lower", "HSE06": -9.01, "DD-PBE0": -8.83, "r²SCAN": -9.44, "PBEsol": -5.94}, {"member": "O_N, S = 3/2", "note": "another state is lower", "HSE06": -9.14, "DD-PBE0": -8.98, "r²SCAN": -10.0, "PBEsol": -6.41}, {"member": "S_N, S = 1/2", "note": "has opposed spins", "HSE06": -31.5}, {"member": "Si_B, S = 3/2", "note": "another state is close", "HSE06": -8.2, "DD-PBE0": -8.03, "r²SCAN": -9.17, "PBEsol": -6.2}, {"member": "v_N, S = 1/2", "HSE06": -22.0, "DD-PBE0": -21.4, "r²SCAN": -23.5, "PBEsol": -14.5}]}, {"quantity": "the principal hyperfine coupling of ¹⁴N, for the shell and along the axis where it's largest in HSE06, in MHz", "methods_and_checks": ["These are calculated by DFT in VASP, in HSE06, a dielectric-dependent PBE0, r²SCAN and PBEsol, all at HSE06's static structure, with no spin–orbit coupling. Even in the hybrids, a small isotropic part can be off by tens of per cent or more for that reason, as each record's tests on radicals show. Each cell has one k-point. For the same spin density a coupling goes as 1/S. Against measured couplings, HSE06's median error in size was 7% for nuclei other than transition-metal guests' own, which passed our check, and 39% for those, which missed it: d³ and d⁵ ions were too small, and the d⁷ and d⁸ ions of Co, Ni and Cu too large."], "members": [{"member": "C_B, S = 3/2", "HSE06": 40.0, "DD-PBE0": 39.2, "r²SCAN": 44.9, "PBEsol": 30.9}, {"member": "H_i, S = 3/2", "note": "another state is lower", "HSE06": 36.8, "DD-PBE0": 36.0, "r²SCAN": 39.7, "PBEsol": 25.1}, {"member": "O_N, S = 3/2", "note": "another state is lower", "HSE06": 39.9, "DD-PBE0": 39.2, "r²SCAN": 44.8, "PBEsol": 28.7}, {"member": "S_N, S = 1/2", "note": "has opposed spins", "HSE06": 113.0}, {"member": "Si_B, S = 3/2", "note": "another state is close", "HSE06": 41.0, "DD-PBE0": 40.3, "r²SCAN": 46.3, "PBEsol": 32.0}, {"member": "v_N, S = 1/2", "HSE06": 124.0, "DD-PBE0": 121.0, "r²SCAN": 130.0, "PBEsol": 87.6}]}]}